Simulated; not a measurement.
{"property": "how strain changes a point defect's energies", "host": "β-Ga2O3", "formula": "Ga2O3", "defect": "As on a site of O", "symbol": "As_O", "method": "Plane-wave PAW DFT, in a supercell of 170 sites with one k-point away from Γ, Gaussian smearing of 0.01 eV and no symmetry, at 0 K and without vibrations, dispersion or spin–orbit coupling. Each charge starts from its own lowest site, structure and spin, which a search of many sites, rebonded shapes and random moves had found in r²SCAN and HSE06, without strain. HSE06 relaxed the atoms to 0.005 eV/Å without strain, and to 0.01 at each strain of the series. DD-r²SCAN and r²SCAN each moved the atoms again, without strain. Each method has its own lattice and elastic constants, and its cutoff's middle is 510 eV in HSE06, 570 eV in DD-r²SCAN and 570 eV in r²SCAN. DD-r²SCAN is a dielectric-dependent global hybrid on r²SCAN, whose 26.5% of exact exchange is the inverse of r²SCAN's optical permittivity. G₀W₀ gives only the slope of the host's gap, on r²SCAN's orbitals and lattice and among 4×2×2 k-points, and warned that its gap or screening isn't converged. Each relaxed cell was searched for lower electronic states. A strained one starts from the unstrained structure and magnetic order, so another form may come lower under strain. Dipoles come from the stress less the perfect supercell's, averaged over the defect's own symmetry. Charged formation energies have Kumagai and Oba's correction, with r²SCAN's static permittivity and its slope in the strain. Their dipoles take the band edge's own slope, in place of the program's estimated offset.", "known_error": "Against measurements, and as a share of their mean size, HSE06 missed the volumes of 12 dopants in Si, Ge, GaAs and diamond by 20% on average, the pressure shifts of 16 levels in Si, Ge, GaAs and InP by 19%, and the traceless dipoles of 6 defects in Si and diamond by 26%, with every clear sign right. Most of those levels' shifts are largely the band's own. No other host was checked, and so no oxide or nitride.", "definitions": "Strain and stress are positive in tension. The conventional cell's a lies along x and its b in the plane of x and y, and tensors are listed as xx, yy, zz, yz, xz and xy. The elastic dipole is minus the formation energy's slope in the strain, with the atoms' chemical potentials fixed. The relaxation volume is that energy's slope in the pressure, where 1 Å³ is 6.24 meV/GPa. It's the crystal's change of volume at a fixed number of sites. An atom's listed neighbours are only its nearest, and may leave out bonds that are over about a tenth longer. A charged defect's values depend on where its electrons go, and have the Fermi level tied to the valence band's top unless they name the conduction band. Where a strain splits either edge, dipoles and slopes take its mean, while the series takes the highest valence state and the lowest conduction one. Under biaxial strain the crystal is a film on the named plane with a free face, and under uniaxial stress a bar along the named direction with free sides, both by linear elasticity. The values hold only for the printed form and its copies under the host's symmetry. Any form on an unlike site or along an unlike bond wasn't strained, though it can lie close in energy and have slopes of the other sign.", "notes": ["By the search it can also take the charge +3 and +5, at which it wasn't strained."], "host_crystal": {"space_group": "C2/m", "a_b_c_Å": {"HSE06": [12.279, 3.042, 5.808], "DD-r²SCAN": [12.163, 3.017, 5.77], "r²SCAN": [12.256, 3.04, 5.809]}, "β_in_HSE06_degrees": 103.8, "volume_per_atom_Å3": {"HSE06": 10.53, "DD-r²SCAN": 10.28, "r²SCAN": 10.51}, "bulk_modulus_GPa": {"HSE06": 181, "DD-r²SCAN": 197, "r²SCAN": 181}, "elastic_constants_in_HSE06_GPa": {"C11": 246, "C12": 127, "C13": 135, "C15": -19, "C22": 357, "C23": 81, "C25": 14, "C33": 358, "C35": 8, "C44": 52, "C46": 18, "C55": 76, "C66": 99}, "band_gap_eV": {"HSE06": 4.19, "DD-r²SCAN": 5.74, "r²SCAN": 3.02}, "gap_under_pressure_meV_per_GPa": {"HSE06": 46.3, "DD-r²SCAN": 44.7, "r²SCAN": 45.0, "G₀W₀": 53.8}, "dipole_to_add_per_unit_charge_for_the_conduction_band_in_HSE06_eV": [8.4, 7.8, 9.0, 0.0, -0.6, 0.0]}, "states": [{"charge": 1, "net_spin_μB": 0, "structure_in_HSE06": {"point_group_within_0.1_Å": "m", "in_words": "One As has 1 O at 1.91 Å and 3 Ga at 2.29 to 2.30 Å, and lies 0.47 Å from a site of O, which in the perfect crystal has 3 neighbours at a mean 1.87 Å. The host's other largest moves are Ga by 0.48 Å, O by 0.47 Å, Ga by 0.30 Å and Ga by 0.30 Å.", "nearest_atoms_Å": ["As 0.00 0.00 0.00", "O -0.43 0.00 1.86", "Ga -1.23 -1.76 -0.79", "Ga -1.24 1.76 -0.79", "Ga 2.27 0.00 -0.39"]}, "Bader_charges_and_volumes_in_HSE06": "As -0.04 e and 18.1 Å³; the perfect host's Ga +2.01 e and 7.7 Å³; the perfect host's O -1.34 e and 12.4 Å³", "elastic_dipole_eV": {"HSE06": [22.9, 26.0, 10.1, 0.0, 1.9, 0.0], "DD-r²SCAN": [24.1, 27.2, 10.9, 0.0, 2.1, 0.0], "r²SCAN": [22.0, 25.4, 9.9, 0.0, 1.7, 0.0]}, "relaxation_volume_Å3": {"HSE06": 18.0, "DD-r²SCAN": 17.5, "r²SCAN": 17.5}, "relaxation_volume_with_the_Fermi_level_at_the_conduction_band_Å3": {"HSE06": 25.4, "DD-r²SCAN": 24.6, "r²SCAN": 24.8}, "slopes_of_the_formation_energy": {"meV_per_%_of_biaxial_strain": {"(0 0 1)": {"HSE06": -430, "DD-r²SCAN": -448, "r²SCAN": -414}}, "meV_per_%_of_strain_under_uniaxial_stress": {"[1 0 0]": {"HSE06": -127, "DD-r²SCAN": -135, "r²SCAN": -120}}}}, {"charge": -1, "net_spin_μB": 0, "structure_in_HSE06": {"point_group_within_0.1_Å": "m", "in_words": "One As has 3 Ga at 2.26 to 2.32 Å, and lies 0.60 Å from a site of O, which in the perfect crystal has 3 neighbours at a mean 1.91 Å.", "nearest_atoms_Å": ["As 0.00 0.00 0.00", "Ga -1.11 0.01 -1.97", "Ga -0.97 -1.64 1.34", "Ga -0.97 1.64 1.32"]}, "Bader_charges_and_volumes_in_HSE06": "As -0.92 e and 21.4 Å³", "elastic_dipole_eV": {"HSE06": [17.2, 18.7, 30.2, 0.0, -1.6, 0.0], "DD-r²SCAN": [18.2, 20.1, 32.2, 0.0, -2.0, 0.0], "r²SCAN": [17.7, 19.0, 30.2, 0.0, -1.6, 0.0]}, "relaxation_volume_Å3": {"HSE06": 18.7, "DD-r²SCAN": 18.2, "r²SCAN": 18.9}, "relaxation_volume_with_the_Fermi_level_at_the_conduction_band_Å3": {"HSE06": 11.3, "DD-r²SCAN": 11.1, "r²SCAN": 11.7}, "slopes_of_the_formation_energy": {"meV_per_%_of_biaxial_strain": {"(0 0 1)": {"HSE06": -173, "DD-r²SCAN": -177, "r²SCAN": -175}}, "meV_per_%_of_strain_under_uniaxial_stress": {"[1 0 0]": {"HSE06": -15, "DD-r²SCAN": -12, "r²SCAN": -17}}}}], "levels": [{"transition": "(+1/-1)", "notes": ["These charges' lowest forms are different centres, on unlike sites. So this level and its shifts hold only if the defect can move from one to the other."], "above_the_valence_band_eV": {"HSE06": 3.06, "DD-r²SCAN": 3.77, "r²SCAN": 2.17}, "growth_of_its_distance_from_the_valence_band_meV_per_GPa": {"HSE06": 2, "DD-r²SCAN": 2, "r²SCAN": 4}, "growth_of_its_distance_from_the_conduction_band_meV_per_GPa": {"HSE06": 44, "DD-r²SCAN": 42, "r²SCAN": 41}}], "agreement_of_the_methods": "Each of the defect's volumes and slopes has 3 methods. Of the 10 that aren't close to zero, they agree on every sign, and their range is a median 7% of the largest size. They agree on the order of the charges' volumes.", "series_in_HSE06": {"hydrostatic_pressure": {"volume_change_%": [-1.5, 0.0, 1.5], "pressure_GPa": [2.8, 0.0, -2.63], "band_gap_eV": [4.316, 4.19, 4.065], "charge_+1": {"change_in_formation_energy_meV": [303, 0, -304], "the_same_at_the_conduction_band_meV": [429, 0, -429], "mean_distance_from_As_to_its_1_nearest_O_Å": [1.912, 1.905, 1.9]}, "charge_-1": {"change_in_formation_energy_meV": [321, 0, -314], "mean_distance_from_As_to_its_3_nearest_Ga_Å": [2.292, 2.301, 2.31]}, "(+1/-1)_between_different_centres_above_the_valence_band_eV": [3.069, 3.06, 3.055]}, "biaxial_strain_on_(0 0 1)": {"strain_%": [-2.0, -1.0, 0.0, 1.0, 2.0], "stress_GPa": [-7.17, -3.62, 0.0, 3.62, 7.17], "volume_change_per_unit_strain": 1.39, "band_gap_eV": [4.386, 4.293, 4.19, 4.038, 3.861], "rise_of_the_valence_top_beyond_its_mean_slope_meV": [-2, -1, 0, 41, 98], "charge_+1": {"change_in_formation_energy_meV": [821, 420, 0, -394, -786], "the_same_at_the_conduction_band_meV": [1017, 523, 0, -546, -1115], "mean_distance_from_As_to_its_1_nearest_O_Å": [1.925, 1.913, 1.905, 1.898, 1.891]}, "charge_-1": {"change_in_formation_energy_meV": [348, 173, 0, -219, -466], "mean_distance_from_As_to_its_3_nearest_Ga_Å": [2.293, 2.297, 2.301, 2.305, 2.31]}, "(+1/-1)_between_different_centres_above_the_valence_band_eV": [2.823, 2.937, 3.06, 3.148, 3.22]}, "uniaxial_stress_along_[1 0 0]": {"strain_%": [-1.0, 0.0, 1.0], "stress_GPa": [-1.6, 0.0, 1.59], "volume_change_per_unit_strain": 0.39, "band_gap_eV": [4.221, 4.19, 4.157], "charge_+1": {"change_in_formation_energy_meV": [126, 0, -125], "the_same_at_the_conduction_band_meV": [157, 0, -158], "mean_distance_from_As_to_its_1_nearest_O_Å": [1.91, 1.905, 1.901]}, "charge_-1": {"change_in_formation_energy_meV": [16, 0, -18], "mean_distance_from_As_to_its_3_nearest_Ga_Å": [2.301, 2.301, 2.301]}, "(+1/-1)_between_different_centres_above_the_valence_band_eV": [3.005, 3.06, 3.114]}}, "run_times": ["HSE06 relaxation and search for lower states of the perfect supercell, in the DFT code (170 atoms): 29 s on one H200.", "HSE06 relaxation and search for lower states, in the DFT code (170 atoms): 31 s on one H100.", "HSE06 relaxations and searches for lower states under strain of the perfect supercell, in the DFT code, 2 runs (170 atoms): 53 to 57 s each on one H200.", "HSE06 relaxations and searches for lower states under strain of the perfect supercell, in the DFT code (170 atoms): 91 s on one H100.", "HSE06 relaxations and searches for lower states under strain, in the DFT code, 2 runs (170 atoms): 229 to 241 s each on one H200.", "HSE06 relaxation and search for lower states, in the DFT code (170 atoms): 28 s on one H200.", "DD-r²SCAN relaxation and search for lower states of the perfect supercell, in the DFT code (170 atoms): 42 s on one H200.", "DD-r²SCAN relaxation and search for lower states, in the DFT code, 2 runs (170 atoms): 51 to 53 s each on one H200.", "r²SCAN relaxation and search for lower states of the perfect supercell, in the DFT code (170 atoms): 139 s on 8 vCPUs (AMD EPYC).", "r²SCAN relaxation and search for lower states, in the DFT code, 2 runs (170 atoms): 216 to 231 s each on 8 vCPUs (AMD EPYC)."]}